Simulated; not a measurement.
{"material": "amorphous Al₃₉Si₃₆Sr₂₅ oxide", "family": "silicate, aluminate and oxynitride glasses", "design": {"Al": 39, "Mg": 0, "Sr": 25, "La": 0, "Y": 0, "Sc": 0, "Ta": 0, "Ti": 0, "nitrogen": 0}, "nominal_atomic_percent": {"Al": 15.26, "Si": 14.09, "Sr": 9.79, "O": 60.86}, "method": "One small cell of this glass, which a learned potential quenched from the melt. r²SCAN in the DFT code relaxed the atoms without spin, in a cell whose volume the potential had set, and HSE06 was run on the result. A gap lies between a cell's highest filled and lowest empty levels at Γ, so tail and defect states count. The formation energy is from the elements' crystals and O₂ and N₂ molecules, with no correction. The quench is many orders of magnitude faster than any real melt's, and the glass has no hydrogen or pores, so a deposited film may be denser or lighter. This composition may crystallise or unmix when it is really melted.", "check_against_measurements": "None of these values has been checked against measurements.", "atoms_in_the_cell": {"Al": 12, "O": 48, "Si": 11, "Sr": 8}, "shows_crystalline_order": false, "formation_energy_ev_per_atom": -3.144, "r2scan_gap_ev": 4.053, "hse06_gap_ev": 5.033, "relaxation": {"converged": true, "steps": 6, "energy_change_ev": -0.081, "largest_force_left_ev_per_angstrom": 0.038}, "structure_from_the_learned_potential": {"cubic_cell_side_angstrom": 10.403, "positions_angstrom": {"Al": [[0.196, 7.54, 1.081], [8.629, 3.719, 6.877], [7.153, 0.276, 1.799], [6.747, 7.685, 7.578], [9.082, 1.442, 4.481], [6.128, 1.475, 9.639], [2.238, 8.489, 2.519], [0.986, 0.315, 0.511], [1.756, 5.576, 3.358], [0.791, 10.292, 7.98], [8.546, 9.941, 9.294], [7.632, 7.251, 0.174]], "O": [[5.979, 7.742, 0.672], [5.821, 1.018, 0.889], [8.925, 7.26, 1.366], [7.852, 1.639, 2.9], [1.877, 1.447, 8.259], [9.383, 2.487, 5.881], [3.872, 8.507, 1.918], [0.642, 6.806, 9.924], [1.345, 4.331, 2.165], [4.576, 1.167, 8.74], [7.258, 0.604, 8.654], [8.129, 0.137, 5.333], [1.775, 8.917, 8.569], [2.749, 0.521, 0.1], [6.875, 3.52, 6.601], [0.913, 4.291, 7.388], [3.099, 6.756, 8.868], [9.446, 9.686, 7.528], [7.367, 5.547, 10.129], [1.297, 6.97, 2.391], [8.223, 10.003, 0.639], [6.16, 6.019, 7.369], [4.265, 4.332, 6.996], [5.289, 8.654, 7.425], [5.658, 5.194, 4.9], [0.978, 5.432, 4.922], [9.868, 2.892, 3.236], [2.192, 2.342, 3.573], [7.728, 4.421, 3.136], [8.656, 3.398, 0.837], [1.008, 6.853, 7.187], [5.733, 6.956, 3.178], [8.827, 3.752, 8.679], [0.103, 0.519, 3.985], [10.297, 0.173, 9.553], [3.381, 5.991, 3.902], [9.169, 5.36, 6.323], [3.176, 3.097, 9.999], [7.736, 8.078, 6.174], [6.313, 9.45, 2.765], [10.031, 8.642, 5.124], [1.039, 9.153, 1.338], [6.429, 3.194, 9.73], [1.281, 0.014, 6.252], [0.821, 1.903, 1.25], [4.813, 4.553, 2.224], [2.106, 9.062, 4.135], [7.759, 8.149, 9.021]], "Si": [[4.9, 5.54, 3.465], [0.833, 9.765, 4.837], [0.394, 5.486, 6.455], [3.094, 1.63, 9.321], [7.819, 4.012, 9.929], [8.832, 9.262, 6.073], [8.403, 3.192, 2.463], [1.579, 7.307, 8.683], [5.74, 4.668, 6.477], [0.994, 2.781, 2.605], [5.468, 8.219, 2.155]], "Sr": [[6.004, 0.519, 6.62], [4.013, 2.36, 1.89], [3.656, 6.894, 6.355], [4.201, 9.006, 9.63], [8.203, 6.52, 4.069], [1.625, 2.506, 5.985], [0.751, 3.931, 9.82], [4.727, 5.029, 9.58]]}}, "structure_relaxed_by_dft": {"cubic_cell_side_angstrom": 10.403, "positions_angstrom": {"Al": [[0.174, 7.544, 1.093], [8.631, 3.721, 6.858], [7.165, 0.272, 1.783], [6.777, 7.666, 7.593], [9.087, 1.458, 4.482], [6.122, 1.479, 9.631], [2.238, 8.478, 2.521], [0.994, 0.318, 0.518], [1.753, 5.568, 3.369], [0.792, 10.299, 7.972], [8.553, 9.934, 9.299], [7.64, 7.233, 0.188]], "O": [[5.989, 7.753, 0.679], [5.845, 1.039, 0.885], [8.914, 7.233, 1.406], [7.857, 1.637, 2.9], [1.874, 1.466, 8.251], [9.427, 2.508, 5.871], [3.873, 8.501, 1.923], [0.614, 6.846, 9.921], [1.361, 4.331, 2.152], [4.573, 1.151, 8.724], [7.251, 0.586, 8.661], [8.138, 0.159, 5.344], [1.78, 8.922, 8.563], [2.75, 0.516, 0.086], [6.886, 3.521, 6.557], [0.913, 4.307, 7.417], [3.07, 6.736, 8.866], [9.45, 9.679, 7.525], [7.359, 5.536, 10.138], [1.266, 6.976, 2.421], [8.243, 9.98, 0.645], [6.183, 6.009, 7.367], [4.286, 4.334, 7.009], [5.294, 8.613, 7.467], [5.633, 5.204, 4.908], [1.002, 5.41, 4.951], [9.869, 2.925, 3.226], [2.192, 2.381, 3.603], [7.722, 4.416, 3.119], [8.607, 3.352, 0.815], [0.996, 6.869, 7.187], [5.724, 6.966, 3.179], [8.811, 3.763, 8.665], [0.1, 0.536, 3.975], [10.31, 0.198, 9.549], [3.377, 6.011, 3.901], [9.175, 5.366, 6.309], [3.185, 3.086, 9.979], [7.717, 8.119, 6.17], [6.297, 9.468, 2.754], [10.039, 8.666, 5.118], [1.049, 9.149, 1.333], [6.4, 3.205, 9.679], [1.296, 0.022, 6.244], [0.859, 1.904, 1.269], [4.815, 4.544, 2.251], [2.107, 9.109, 4.116], [7.786, 8.129, 9.037]], "Si": [[4.894, 5.55, 3.469], [0.835, 9.791, 4.83], [0.393, 5.491, 6.471], [3.095, 1.619, 9.306], [7.793, 4.004, 9.908], [8.838, 9.272, 6.066], [8.4, 3.188, 2.448], [1.565, 7.32, 8.684], [5.757, 4.671, 6.477], [1.0, 2.794, 2.618], [5.472, 8.221, 2.155]], "Sr": [[6.011, 0.43, 6.635], [4.009, 2.363, 1.893], [3.655, 6.85, 6.381], [4.174, 8.984, 9.631], [8.218, 6.484, 4.081], [1.626, 2.546, 5.991], [0.712, 3.874, 9.807], [4.703, 5.011, 9.56]]}}, "run_times": ["a learned potential's quench at 7 K/ps in LAMMPS, 4 melts to a run, 4 runs (396 to 401 atoms): 3,255 to 3,828 s each on 4 vCPUs (AMD EPYC).", "a learned potential's quench of 6 small cells in LAMMPS (79 atoms): 223 s on 4 vCPUs (AMD EPYC).", "r²SCAN relaxation, 6 runs (77 to 79 atoms): 26 to 61 s each on 16 vCPUs (AMD EPYC, Intel Xeon).", "r²SCAN single point, 6 runs (77 to 79 atoms): 9 to 26 s each on 16 vCPUs (Intel Xeon).", "HSE06 single point, 6 runs (77 to 79 atoms): 13 to 35 s each on 16 vCPUs (AMD EPYC, Intel Xeon)."]}